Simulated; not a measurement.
{"film": "amorphous In–Ga–Zn oxide (In:Ga:Zn = 3:1:2)", "defect": "an oxygen vacancy", "series": "Oxygen vacancies in amorphous In–Ga–Zn oxide (In:Ga:Zn = 3:1:2), from site to site", "method": "Plane-wave PAW DFT in our DFT code, at the one k-point (¼, ¼, ¼) and at the film's own fixed lattice. r²SCAN found the structures, with the middle of a smooth cutoff at 330 eV in the searches and then at 540 eV. HSE06, DD-PBE0 and HISS are single points at those structures, at 510 eV. DD-PBE0 has 1/ε∞ = 0.26 of exact exchange, by the film's calculated ε∞, and HISS is a double range-separated hybrid. An even number of electrons was relaxed without spin, and then tested for a lower magnetic state in r²SCAN, but in the hybrids only at saddles with a narrow gap. \"HSE06, relaxed\" is no single point, but has each structure converged again in HSE06. At each charge DFT relaxed starting structures about the site, and for a full shell that stayed there a learned potential proposed more. The lowest form at the site was taken, which needn't be the lowest in the cell. Where hops were searched, it then settled, step by step, into any lower minimum that it reaches with its electrons kept, either over less than 0.2 eV or, if that minimum is no hop away, by a way no higher than its lowest hop. Values are for the settled form unless they say otherwise. A vacancy lies at that O site of the perfect film which is left over when all O are matched to those by the least movement, so it can move while trapped electrons stay on some of the same metals. An ionised one often settles at another site, and its main level then includes that move. Annealing, which wasn't done, would let an ionised one find lower sites and the glass close up further about it, and so raise its levels. A hop moves an O or H by over 1.5 Å to another site, or changes what an H is bonded to. It keeps any trapped electrons at every minimum and saddle on its way, and in r²SCAN has a barrier back of at least 0.15 eV. Its barrier is r²SCAN's highest saddle over the start, with no zero-point energy or correction for images. Where it has several, those within 0.1 eV of that one were tested too, and some lower ones, as where its prefactor is large. Its rate adds the waiting time over any of them that lengthens the wait by a quarter or more in some method. An untested one may still be the slowest. A rate is along that one way, and counts no time in any minimum but the start. A hop's end may fall further. A single hop may be undone, so these aren't the activation energies of diffusion. Climbing-image nudged elastic bands (NEBs) ran towards the likeliest neighbouring minima. A saddle was sought at each hump, and any that converged was relaxed down both sides, until saddles, or NEBs with no hump, joined the two ends, or a few rounds had run. The lowest hops found are given, with each sort of end in turn. Rates are from harmonic transition-state theory with quantum modes and no thermal expansion, times Skodje and Truhlar's tunnelling factor for a parabolic barrier. A prefactor is one saddle's rate divided by exp(−barrier/kT), so it includes the zero-point energy, which the barrier leaves out. Every method's rate has r²SCAN's prefactor, in which any other mode within 15 cm⁻¹ of zero counts as 15. The modes are the whole cell's, at the lower cutoff. Structures and charges are r²SCAN's. In, Ga and Zn count as bonded to O within 2.65, 2.35 and 2.5 Å, and to H within 2.45, 2.2 and 2.25. A bond to O is broken or made if it passes that by 0.15 Å on both sides. Coordinates are in Å from the O, the vacant site, the H or the middle of two H.", "film's_making": "The film is modelled by 7 cubic, periodic and stoichiometric cells of 168 atoms, with no surface and no hydrogen of their own. A learned potential cooled each from a melt, at 10 K/ps from 1,900 to 700 K, at no pressure. 1 more of this film's cells was dropped for beginning to crystallise. r²SCAN relaxed the cells to zero pressure, though a cube keeps a shear stress of about 1 GPa, and aged them: it put a vacancy (neutral, and +2) or a proton at each O, or a hydride beside each metal atom, relaxed, undid that and relaxed again, and kept any form that was over 0.04 eV lower with no O–O or metal–metal bond. A wider search can still find lower ones. A sputtered or ALD film isn't made so, and its structure may differ.", "known_errors": "At 34 sites r²SCAN's search was repeated with twice the effort and another seed. Of their 50 lowest barriers, 37 stayed within 0.05 eV. The rest moved by a median of 24%, and three several-fold, mostly as the defect began in another form. At the full cutoff and with opposite finite differences, 12 hops' r²SCAN prefactors moved by 0.08 of a decade (root mean square; 20%), but the harmonic approximation itself wasn't tested. Converged again in cells eight times as large, in r²SCAN at the lower cutoff, 61 barriers moved by 0.10 eV (root mean square; 12% of their mean), and most where the defect rearranges the film widely. Nine more had saddles whose filled level lay over r²SCAN's conduction edge or within 0.3 eV of it, and at least four of those ionised. Even with their electrons kept at the defect, the nine fell by 25% on average (17% in HSE06 at those structures), and two by over 75%. At the same structures, 31 r²SCAN barriers differed in VASP by 0.05 eV (root mean square; 6%). Against the RPA at the same structures, 36 barriers of defects with H were on average 12% lower in r²SCAN, and 7 to 8% in HSE06 and DD-PBE0, while HISS's scattered by 12%. For 24 of bare vacancies, the root mean square difference was 5% in HSE06 and DD-PBE0, 10% in r²SCAN and 14% in HISS. ", "lab_check": "We found no measured barrier or rate that is known to be this defect's, so these values are unchecked. Models of films' anneals and transistors' drift that were built on like calculations have missed their tests against measurements.", "cell": {"atoms": "In36 Ga12 Zn24 O96", "side_Å": 12.97, "film's_density_g/cm³": 6.19}, "site": "cell 1, site 154 (InGaZn2), an O that was chosen at random, apart from its cell's others, but its defect then led to a lower form of the cell, in which it needn't be a typical one", "charges": [{"charge": "+2", "start": {"vacant_O_site_in_the_perfect_film": {"its_metals_(and_how_many_O_each_has)": "Ga at 1.89 Å (4 O), Zn at 1.98 Å (4 O), Zn at 2.03 Å (4 O), In at 2.39 Å (6 O)", "Bader_charge_e": -1.29, "electron's_potential_energy_over_the_mean_at_O_eV": -0.56}}, "search": "13 relaxations at neighbouring places, 27 NEBs and 29 saddles", "hops": [{"hop": "the vacancy moves", "saddles_on_the_way": 1, "film's_change": {"furthest_move": "O by 2.68 Å", "move_over_0.5_Å": "4 O, 2 Zn and 1 In", "bonds_broken": "3 In–O, 1 Ga–O and 3 Zn–O", "bonds_made": "4 In–O and 2 Zn–O"}, "saddle": {"its_unstable_mode_moves_most": "O", "moving_O's_metals": "Zn at 1.90 Å (4 O), In at 2.33 Å (6 O), In at 2.33 Å (6 O), Zn at 2.33 Å (4 O)", "atoms_within_3.5_Å_of_the_moving_O_xyz": "O 0.00 0.00 0.00; Zn -1.63 0.17 0.94; In 1.29 0.63 -1.83; In -0.89 -1.48 -1.56; Zn 1.42 -1.81 0.38; O 1.39 -1.50 -1.47; O -2.61 -0.16 -0.87; O -0.49 0.00 -3.04; O 3.01 1.10 -0.55; Zn -1.37 2.92 -0.48; O 2.30 -1.40 1.99; O -2.34 -1.45 2.00", "imaginary_wavenumber_cm⁻¹": 72}, "end": {"metals_about_the_emptied_site": "InZn2"}, "end_over_the_start_eV": {"r²SCAN": -1.01, "HSE06": -0.96, "DD-PBE0": -0.96, "HISS": -0.98, "HSE06, relaxed": -0.96}, "barrier_eV": {"r²SCAN": 0.39, "HSE06": 0.49, "DD-PBE0": 0.5, "HISS": 0.68, "HSE06, relaxed": 0.48}, "barrier's_range_across_methods": {"eV": 0.29, "percent_of_their_mean": 57}, "zero-point_change_eV": -0.05, "rates": {"100 °C": {"prefactor_THz": 32.0, "log10_of_the_rate_per_second": {"r²SCAN": 8.3, "HSE06": 6.9, "DD-PBE0": 6.7, "HISS": 4.3, "HSE06, relaxed": 7.0}, "range_in_decades": 3.9}, "250 °C": {"prefactor_THz": 27.0, "log10_of_the_rate_per_second": {"r²SCAN": 9.7, "HSE06": 8.7, "DD-PBE0": 8.6, "HISS": 6.9, "HSE06, relaxed": 8.8}, "range_in_decades": 2.8}, "400 °C": {"prefactor_THz": 25.0, "log10_of_the_rate_per_second": {"r²SCAN": 10.5, "HSE06": 9.7, "DD-PBE0": 9.6, "HISS": 8.3, "HSE06, relaxed": 9.8}, "range_in_decades": 2.2}}}, {"hop": "the vacancy moves", "saddles_on_the_way": 1, "film's_change": {"furthest_move": "O by 1.77 Å", "move_over_0.5_Å": "1 O and 1 Zn", "bonds_broken": "1 In–O", "bonds_made": "1 In–O and 1 Zn–O"}, "saddle": {"its_unstable_mode_moves_most": "O", "moving_O's_metals": "Zn at 1.83 Å (3 O), In at 2.07 Å (6 O), In at 2.59 Å (6 O)", "atoms_within_3.5_Å_of_the_moving_O_xyz": "O 0.00 0.00 0.00; Zn -0.34 0.66 1.67; In -1.32 -1.34 -0.87; In 2.18 -1.39 -0.06; O 0.49 -2.44 -1.02; O 2.64 0.70 -0.11; In -1.01 2.05 -1.67; O -1.19 0.22 -2.63; O 0.76 2.85 -1.01; O -1.47 -2.43 1.33; O 0.33 2.46 1.97; O -2.21 1.11 2.06; Ga 2.24 1.84 -1.46", "imaginary_wavenumber_cm⁻¹": 143}, "end": {"metals_about_the_emptied_site": "In2Zn"}, "end_over_the_start_eV": {"r²SCAN": 0.05, "HSE06": 0.14, "DD-PBE0": 0.15, "HISS": 0.26}, "barrier_eV": {"r²SCAN": 0.39, "HSE06": 0.47, "DD-PBE0": 0.48, "HISS": 0.58, "HSE06, relaxed": 0.47}, "barrier's_range_across_methods": {"eV": 0.19, "percent_of_their_mean": 39}, "zero-point_change_eV": -0.03, "rates": {"100 °C": {"prefactor_THz": 16.0, "log10_of_the_rate_per_second": {"r²SCAN": 7.9, "HSE06": 6.9, "DD-PBE0": 6.7, "HISS": 5.4, "HSE06, relaxed": 6.9}, "range_in_decades": 2.5}, "250 °C": {"prefactor_THz": 15.0, "log10_of_the_rate_per_second": {"r²SCAN": 9.4, "HSE06": 8.6, "DD-PBE0": 8.6, "HISS": 7.6, "HSE06, relaxed": 8.6}, "range_in_decades": 1.8}, "400 °C": {"prefactor_THz": 14.0, "log10_of_the_rate_per_second": {"r²SCAN": 10.2, "HSE06": 9.6, "DD-PBE0": 9.6, "HISS": 8.8, "HSE06, relaxed": 9.6}, "range_in_decades": 1.4}}, "notes": ["At the end, relaxing in HSE06 led to another structure, with a move of 0.6 Å, so that has no value."]}, {"hop": "the vacancy moves", "saddles_on_the_way": 1, "film's_change": {"furthest_move": "O by 2.67 Å", "move_over_0.5_Å": "4 O, 1 Ga and 3 Zn", "bonds_broken": "3 In–O, 1 Ga–O and 2 Zn–O", "bonds_made": "2 In–O, 1 Ga–O and 4 Zn–O"}, "saddle": {"its_unstable_mode_moves_most": "Ga", "moving_O's_metals": "Zn at 1.95 Å (3 O), Zn at 2.23 Å (4 O), In at 2.25 Å (5 O), In at 2.57 Å (6 O)", "atoms_within_3.5_Å_of_the_moving_O_xyz": "O 0.00 0.00 0.00; Zn 0.45 -0.30 1.87; Zn 0.40 2.20 0.11; In 0.94 -1.88 -0.80; In -0.37 0.54 -2.49; Ga -2.72 -0.20 -0.02; O 1.52 -0.43 -2.39; O 0.27 2.32 -1.75; O -2.38 0.64 -1.58; O 1.48 -1.83 1.82; O -0.64 0.71 3.07; O -1.39 2.88 0.65; O -2.82 -0.01 1.76; Zn -2.07 1.84 2.08", "imaginary_wavenumber_cm⁻¹": 111}, "end": {"metals_about_the_emptied_site": "In2GaZn"}, "end_over_the_start_eV": {"r²SCAN": -0.44, "HSE06": -0.42, "DD-PBE0": -0.42, "HISS": -0.35, "HSE06, relaxed": -0.43}, "barrier_eV": {"r²SCAN": 0.73, "HSE06": 0.8, "DD-PBE0": 0.81, "HISS": 0.93, "HSE06, relaxed": 0.8}, "barrier's_range_across_methods": {"eV": 0.2, "percent_of_their_mean": 25}, "zero-point_change_eV": -0.06, "rates": {"100 °C": {"prefactor_THz": 1000.0, "log10_of_the_rate_per_second": {"r²SCAN": 5.1, "HSE06": 4.2, "DD-PBE0": 4.1, "HISS": 2.4, "HSE06, relaxed": 4.1}, "range_in_decades": 2.7}, "250 °C": {"prefactor_THz": 880.0, "log10_of_the_rate_per_second": {"r²SCAN": 7.9, "HSE06": 7.2, "DD-PBE0": 7.1, "HISS": 5.9, "HSE06, relaxed": 7.2}, "range_in_decades": 1.9}, "400 °C": {"prefactor_THz": 830.0, "log10_of_the_rate_per_second": {"r²SCAN": 9.4, "HSE06": 8.9, "DD-PBE0": 8.9, "HISS": 7.9, "HSE06, relaxed": 8.9}, "range_in_decades": 1.5}}}]}, {"charge": "0", "start": {"vacant_O_site_in_the_perfect_film": {"its_metals_(and_how_many_O_each_has)": "Ga at 1.89 Å (4 O), Zn at 1.98 Å (4 O), Zn at 2.03 Å (4 O), In at 2.39 Å (6 O)", "Bader_charge_e": -1.29, "electron's_potential_energy_over_the_mean_at_O_eV": -0.56}, "trapped_electrons": {"of_the_highest_filled_level": "Ga with 3 O has 12% (and gains 0.61 e), Zn with 3 O has 10% (and gains 0.32 e), Zn with 3 O has 10% (and gains 0.33 e)", "closest_of_those_metals": "Zn–Zn at 2.62 Å, against 2.96 in the perfect film"}}, "search": "14 relaxations at neighbouring places, 17 NEBs and 15 saddles", "ionising": "It can give electrons to the conduction band. In r²SCAN the lowest such way found has its top 0.50 eV over the start. That is only an upper bound, and has no rate, since the band lies well over its true edge at this k-point. That way is lower than any hop that was found at this charge, so in r²SCAN it would probably ionise first.", "hops": [{"hop": "the vacancy moves", "saddles_on_the_way": 1, "film's_change": {"furthest_move": "O by 3.95 Å", "move_over_0.5_Å": "4 O, 2 In and 2 Zn", "bonds_broken": "5 In–O and 3 Zn–O", "bonds_made": "2 In–O, 1 Ga–O and 3 Zn–O"}, "saddle": {"its_unstable_mode_moves_most": "O", "moving_O's_metals": "Zn at 1.93 Å (4 O), Zn at 1.94 Å (4 O), Zn at 2.13 Å (4 O)", "atoms_within_3.5_Å_of_the_moving_O_xyz": "O 0.00 0.00 0.00; Zn 1.03 0.57 -1.53; Zn 0.11 -1.91 0.29; Zn -2.03 -0.04 0.65; O -1.01 -1.30 1.92; O 0.92 2.45 -0.84; In -1.24 2.46 -0.71; O -0.39 0.47 -2.82; O 1.72 0.83 2.17; Ga 2.73 -0.13 0.98; O -0.92 -2.40 -1.59; In -0.01 0.00 3.17; Zn 1.37 2.61 1.20", "imaginary_wavenumber_cm⁻¹": 225}, "end": {"trapped_electrons": {"of_the_highest_filled_level": "In with 3 O has 19% (and gains 0.67 e), Zn with 3 O has 18% (and gains 0.43 e)", "closest_of_those_metals": "In–Zn at 2.64 Å, against 3.67 in the perfect film"}, "metals_about_the_emptied_site": "InZn3"}, "end_over_the_start_eV": {"r²SCAN": -1.34, "HSE06": -1.5, "DD-PBE0": -1.51, "HISS": -1.68, "HSE06, relaxed": -1.49}, "barrier_eV": {"r²SCAN": 2.39, "HSE06": 2.54, "DD-PBE0": 2.62, "HISS": 2.85, "HSE06, relaxed": 2.55}, "barrier's_range_across_methods": {"eV": 0.46, "percent_of_their_mean": 18}, "zero-point_change_eV": -0.03, "rates": {"100 °C": {"prefactor_THz": 250.0, "log10_of_the_rate_per_second": {"HSE06": -19.9, "DD-PBE0": -21.0, "HISS": -24.1, "HSE06, relaxed": -20.1}, "range_in_decades": 4.2}, "250 °C": {"prefactor_THz": 240.0, "log10_of_the_rate_per_second": {"HSE06": -10.1, "DD-PBE0": -10.8, "HISS": -13.1, "HSE06, relaxed": -10.2}, "range_in_decades": 3.0}, "400 °C": {"prefactor_THz": 240.0, "log10_of_the_rate_per_second": {"HSE06": -4.6, "DD-PBE0": -5.2, "HISS": -6.9, "HSE06, relaxed": -4.7}, "range_in_decades": 2.3}}, "notes": ["At the saddle, in r²SCAN, the highest filled level lies over the conduction edge or within 0.3 eV of it, so in a larger cell the band may take its electrons.", "At the saddle, in DD-PBE0 and HISS, two electrons are unpaired, though the structure was found without spin."]}]}], "note_on_the_runs": "A run of rough relaxations has up to four, with the time of all and the steps of the longest.", "run_times": ["rough r²SCAN relaxations of a search, in our DFT code, 8 runs (167 atoms): 80 to 502 s each on 8 vCPUs (AMD EPYC, Intel Xeon).", "rough r²SCAN bands, with their saddles and descents, in our DFT code, 44 runs (167 atoms): 94 to 1,575 s each on 8 vCPUs (AMD EPYC, Intel Xeon).", "r²SCAN saddle search and single point, in our DFT code, 5 runs (167 atoms): 254 to 576 s each on 8 vCPUs (AMD EPYC).", "single points in HSE06, DD-PBE0, HISS, with the search for lower states, in our DFT code, 8 runs (167 atoms): 37 to 253 s each on one H200.", "HSE06 saddle search and single point, in our DFT code, 4 runs (167 atoms): 30 to 45 s each on one H200.", "r²SCAN relaxation and single point, in our DFT code, 4 runs (167 atoms): 196 to 283 s each on 8 vCPUs (AMD EPYC).", "HSE06 relaxation and single point, in our DFT code, 4 runs (167 atoms): 22 to 27 s each on one H200.", "the whole cell's rough r²SCAN force constants, by finite differences, in our DFT code, 6 runs (167 atoms): 168 to 226 s each on one H200."]}